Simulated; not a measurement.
{"formula": "Fr4O5At", "space_group": "I4", "property": "relaxed structure and formation energy", "method": {"name": "r²SCAN+rVV10", "program": "our DFT code", "known_error": "On compounds with a large volume per atom in our tests, it missed measured formation enthalpies by 0.06 eV per atom and volumes by 1.7% on average."}, "notes": ["A learned potential took the relaxation's first steps, and DFT finished it. No distortion of lower symmetry was looked for, except any that an order of spins or orbitals brings, so the crystal may be unstable against one.", "The values with spin–orbit coupling rest on a further run, with no atom moved and the spins started along c. All the others leave it out. In our tests on six compounds, our DFT code and VASP differed by 0.01 eV per atom on average in the coupling's effect on the formation energy.", "The hull is built from a list of measured and predicted phases of these elements, in the same method. Most of those were relaxed by a learned potential and then loosely by DFT, which in a few left the potential's cell as it was.", "A label such as O1 counts that element's sites, in the structure's order.", "Our list of phases has no other structure of this formula, so none was compared.", "Nearly all the compounds of At and Fr from which the hull is built are copies of like elements' compounds, so a missing competing phase is likelier than usual.", "Spin–orbit coupling, left out unless a result names it, is strong in At. In our r²SCAN tests it raised four astatides' formation energies by 0.2 eV per At atom, lowered KAtF₄'s by as much, and narrowed the astatides' gaps by up to 0.9 eV.", "Astatine and francium have no stable isotopes, so this crystal is radioactive.", "Its gap is called direct or indirect in the zone of the magnetic cell, which is 4 times as large as the crystal's primitive cell and folds its bands.", "r²SCAN+rVV10 can choose the wrong magnetic order, or give one to a crystal that really has none."], "caution": "Some of these results are doubtful; see the notes after them.", "values": {"formation_energy_eV_per_atom": -1.189, "energy_above_hull_meV_per_atom": 6, "band_gap_eV": 0.81, "gap_is_direct": true, "least_direct_gap_eV": 0.81, "density_g_per_cm3": 7.71, "volume_Å3_per_atom": 25.45, "magnetic_order": "antiferromagnetic", "kind_of_order_is_decided_in_this_method": true, "net_moment_μB_per_formula_unit": 0.0, "formation_energy_with_spin_orbit_eV_per_atom": -1.132, "band_gap_with_spin_orbit_eV": 0.79, "dimensions_of_bonding": 3, "is_polar": true, "nearest_neighbours_Å": {"O–At": 1.95, "Fr–O": 3.0}, "neighbours": {"Fr": "6 O (5 at 3.00 to 3.20 and 1 at 3.67 Å)", "O1": "1 At at 1.95 Å and 4 Fr at 3.05 Å", "O2": "1 At at 2.07 Å and 5 Fr (4 at 3.00 to 3.20 and 1 at 3.67 Å)", "At": "5 O (1 at 1.95 and 4 at 2.07 Å)"}, "shortest_distances_of_other_pairs_Å": {"Fr–At": 4.1}, "lowest_mixture_of_other_formulas": [{"formula": "Fr5O6At", "space_group": "C2/m", "share_of_atoms": 0.9, "formation_energy_eV_per_atom": -1.206, "structure_is_by_analogy": true}, {"formula": "FrAtO3", "space_group": "R3m", "share_of_atoms": 0.083, "formation_energy_eV_per_atom": -1.003, "structure_is_by_analogy": true}, {"formula": "FrAt", "space_group": "Pm-3m", "share_of_atoms": 0.017, "formation_energy_eV_per_atom": -1.557, "structure_is_by_analogy": true}], "energy_above_that_mixture_meV_per_atom": 6}, "structure": {"cell": {"a": 9.146, "c": 6.085}, "sites": [["Fr", "8c", 0.0948, 0.3023, 0], ["O", "2a", 0, 0, 0.1563], ["O", "8c", 0.0773, 0.2119, 0.5081], ["At", "2a", 0, 0, 0.4763]], "relaxed_in": "r²SCAN+rVV10", "before_relaxation": {"source": "a guess, made by putting other elements into another crystal's structure, with its cell estimated from like compounds, by learned potentials and a fit to DFT's volumes", "space_group": "I4", "cell": {"a": 9.209, "c": 6.226}, "sites": [["Fr", "8c", 0.0972, 0.3014, 0], ["O", "2a", 0, 0, 0.1445], ["O", "8c", 0.0733, 0.2159, 0.5146], ["At", "2a", 0, 0, 0.4707]]}}, "notes_on_the_results": {"notes": ["The formation energy is relative to bcc Fr (a calculated form, as the solid has never been made), O₂ molecules and solid At₂ (a calculated form, as the solid has never been made).", "The relaxed crystal is itself among the listed phases, one built by analogy with a form of Cs₄IO₅.", "Spin–orbit coupling changes the gap by at most a third, and on average narrows the direct gaps by under a third of the least one, so the bands are taken not to be inverted by it. Its band edges weren't searched for again with spin–orbit coupling, so its gap with that may be too wide.", "Where a spin is spread over several atoms, as here, the gap in r²SCAN+rVV10 was typically about half of HSE06's in our tests."]}, "run_times": {"relaxation_and_ground_state": ["The learned potential PET-MAD, first guess at the structure, which DFT may not use (10 atoms): 11 s on 4 vCPUs (Intel Xeon).", "Our DFT code, r²SCAN+rVV10 single point, 8 runs: from 14 s (10 atoms, 45 k-points, light settings) to 83 s (20 atoms, 24 k-points, spin-polarised, light settings) on 4 vCPUs (Intel Xeon), summing to 6.3 min.", "Our DFT code, r²SCAN+rVV10 single point, 11 runs (spin-polarised): from 17 s (20 atoms, 32 k-points, light settings) to 3.3 min (40 atoms, 48 k-points) on 16 vCPUs, summing to 10 min.", "Our DFT code, r²SCAN+rVV10 relaxation (10 atoms, 96 k-points, spin-polarised, 9 steps): 2.8 min on 16 vCPUs (Intel Xeon).", "Our DFT code, r²SCAN+rVV10 single point with band energies, 3 runs (40 atoms, spin-polarised): from 2.1 min (12 k-points, bands at 14 k-points) to 28 min (48 k-points, bands at 107 k-points) on 16 vCPUs, summing to 37 min.", "Our DFT code, r²SCAN+rVV10+SOC single point with band energies (40 atoms, 12 k-points, bands at 14 k-points): 49 min on 16 vCPUs (Intel Xeon).", "Together these used 27 vCPU-hours."]}}